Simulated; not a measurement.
{"formula": "YP2O7", "space_group": "Pa-3", "property": "band gap", "method": {"name": "HSE06, without phonons or spin–orbit coupling", "program": "dft", "known_error": "In our tests HSE06 and r²SCAN disagreed on which magnets are half-metals, as on Co₂MnSi and Co₂FeSi, and we have no test of one spin's gap against measurement."}, "notes": ["HSE06 exaggerates a metal's splitting of the spins, and can make a half-metal of one that really has no such gap, or no moments.", "The calculation keeps the crystal's symmetry, so it could miss a gap that needs orbitals or charges to order, or atoms to pair.", "The remaining notes are on the crystal's structure and ground state.", "r²SCAN can give a metal moments that are too large, or that the real one lacks, and can choose the wrong order."], "caution": "The crystal's structure or ground state is in some doubt; see the notes after the results.", "values": {"band_gap_eV": 0.0, "gap_of_one_spin_eV": 7.93, "sizes_of_the_largest_moments_within_atomic_spheres_μB": {"O": 0.14}}, "structure": {"cell": {"a": 8.832}, "sites": [["Y", "4a", 0, 0, 0], ["P", "8c", 0.3971, 0.3971, 0.3971], ["O", "4b", 0.5, 0.5, 0.5], ["O", "24d", 0.0579, 0.7348, 0.4269]], "relaxed_in": "r²SCAN", "starting_structure": "a guess, made by putting other elements into another crystal's structure, and relaxing or resizing it with learned potentials"}, "ground_state": {"method": "r²SCAN", "program": "dft", "energy_above_hull_meV_per_atom": 157, "band_gap_eV": 0.0, "magnetic_order": "ferromagnetic", "kind_of_order_is_decided_in_this_method": false}, "notes_on_the_results": {"notes": ["The bands touch, cross or nearly do, so any gap is under 0.05 eV.", "The band edges aren't followed once the gap has closed, so how far the bands overlap or have crossed is unknown.", "It is a half-metal in HSE06: the majority spin has a gap of 7.93 eV, with the Fermi level about 1.1 eV above the gap's lower edge.", "In r²SCAN it is a half-metal too.", "The remaining notes are on the crystal's structure and ground state.", "The magnetic order is undecided, since a rougher run with opposed spins, which are slight within the atomic spheres, ended near or below parallel spins and wasn't followed up.", "The ground state's Fermi level lies about 0.1 eV below a gap of about 6.2 eV, with 4 holes between them for every 40 atoms. The crystal's carriers and moments are those of holes in its anions' p bands. A functional without exact exchange spreads such holes too far, and so can a hybrid on the same symmetric structure. A real crystal would probably trap them, on single anions or in bonds between two, and not be a magnetic metal."]}, "run_times": {"this_property": ["HSE06 single point with band energies (40 atoms, 3×3×3 k-mesh, bands at 5 k-points, spin-polarised): 1.7 min on 32 vCPUs (Intel Xeon)."]}}